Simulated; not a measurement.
{"formula": "Ga2GeS4", "space_group": "Cccm", "property": "dielectric response", "method": {"name": "r²SCAN perturbation theory, at 0 K", "program": "dft", "known_error": "In our tests against measurements, in r²SCAN, electronic permittivities of main-group and closed-shell compounds were typically 4% too high (65 crystals)."}, "notes": ["The indices and the reflectance, at normal incidence, hold well below the gap and above the vibrations, and the polarisability is by Clausius and Mossotti's relation. A single permittivity is a mean over directions, and the single index and the reflectance follow from the mean electronic permittivity. The principal indices are listed lowest first, and the birefringence is their spread.", "Tensors have x along a and y in the plane of a and b, and a Born tensor is that of the atom at its site's listed position, with a row for each direction of the field. An element's sites are numbered in the structure's order.", "The listed frequencies are harmonic, at Γ and transverse, with each degenerate set given once, and a negative one is imaginary. Stability away from Γ wasn't calculated.", "The remaining notes are on the crystal's structure and ground state.", "The gap in r²SCAN is typically 20 to 30% too narrow, by our tests."], "caution": "The crystal's structure or ground state is in some doubt; see the notes after the results.", "structure": {"cell": {"a": 6.009, "b": 9.912, "c": 9.918}, "sites": [["Ge", "4a", 0, 0, 0.25], ["Ga", "8l", 0.002, 0.2682, 0], ["S", "8k", 0.25, 0.25, 0.1741], ["S", "8l", 0.2237, 0.9224, 0]], "relaxed_in": "r²SCAN", "starting_structure": "a guess, made by putting other elements into a known structure and scaling its cell"}, "values": {"static_permittivity": null, "electronic_permittivity": 8.66, "ionic_permittivity": null, "refractive_index": 2.94, "principal_refractive_indices": [2.86, 2.967, 2.997], "birefringence": 0.137, "reflectance_below_the_gap": 0.243, "electronic_polarisability_Å3_per_formula_unit": 25.3, "static_permittivity_tensor": null, "electronic_permittivity_tensor": [[8.18, 0, 0], [0, 8.98, 0], [0, 0, 8.81]], "born_charges_e": [{"site": "Ge", "mean": 5.02, "tensor": [[3.24, 0, 0], [0, 5.84, 0], [0, 0, 5.98]]}, {"site": "Ga", "mean": 2.77, "tensor": [[3.65, -0.71, 0], [0, 2.4, 0], [0, 0, 2.25]]}, {"site": "S1", "mean": -2.62, "tensor": [[-2.68, -0.81, 0], [-1.26, -2.71, 0], [0, 0, -2.48]]}, {"site": "S2", "mean": -2.65, "tensor": [[-2.59, 0.45, 0], [0.36, -2.6, 0], [0, 0, -2.76]]}], "infrared_active_frequencies_cm-1": [-126, -101, -83, 76, 77, 170, 171, 175, 282, 285, 289, 303, 334, 342, 344], "permittivity_that_each_adds": null, "other_optical_frequencies_cm-1": [-130, -113, 96, 102, 103, 104, 117, 118, 121, 128, 155, 161, 194, 213, 219, 288, 303, 305, 308, 359, 360, 374, 401, 413], "highest_polar_longitudinal_frequency_cm-1": 383}, "ground_state": {"method": "r²SCAN", "program": "dft", "energy_above_hull_meV_per_atom": 135, "magnetic_order": "none"}, "notes_on_the_results": {"notes": ["The static permittivity is too unsure to count as a result. A vibration at Γ is imaginary, at 130i cm⁻¹, so in r²SCAN the crystal would distort, unless zero-point motion or heat holds it. The ions' response holds only at a minimum. Moving the atoms along the vibration at 130i cm⁻¹ would lower the space group to C2/c. From the electrons and the real vibrations alone, the static permittivity would be 14.5 along a, 14.1 along b and 12.8 along c, with a mean of 13.8. That leaves out a polar vibration that came out imaginary or at zero, so a real crystal's value may be far higher for a field along that vibration's dipole.", "The lowest optical vibration's kinetic energy is 83% Ge and 15% S, and the highest one's 76% S and 24% Ga.", "By site, the lowest vibration's kinetic energy is 83% Ge and 14% S1.", "The structure's symmetry forbids piezoelectricity.", "The remaining notes are on the crystal's structure and ground state.", "The crystal's relaxation moved far from the starting structure."]}, "run_times": {"this_property": ["r²SCAN DFPT Γ-point phonons, permittivity and Born charges with their ground state (14 atoms, 48 k-points, 192-point k-mesh for the density and further k-points of its own for the field's response): 1.9 min on 16 vCPUs (Intel Xeon)."]}}